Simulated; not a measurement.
{"series": "Local modes of Ti_In–O_i in bixbyite In₂O₃, by charge", "what_changes": "the charge", "about": "These values are gathered from the members' own records, and the series may have further members that aren't given here. A pair of members is compared in the methods that have both. The methods disagree on it if two put it in opposite orders, each by more than any stated margin, and it's otherwise too close to tell if one is within that margin. Signs are counted likewise. A percentage is null where the mean size is within the margin. Agreement between methods doesn't show that they're right.", "quantities": [{"quantity": "the harmonic wavenumber of the highest local vibrational mode of the defect's light atoms and their neighbours, in cm⁻¹", "methods_and_checks": ["Plane-wave PAW DFT in VASP, by finite displacements, in cells of 64 to 224 sites. Each method relaxes the defect itself, on one fixed lattice. A mode counts as local only outside the host's phonon bands, so a defect with none may still vibrate faster than one whose mode lies in a gap between them. Another method's value is for the mode that is highest in r²SCAN, though it may not be that method's own highest. It's r²SCAN's value times their ratio, which may be from a smaller cell or fewer k-points. A small v is a vacancy. For modes of heavier atoms, r²SCAN passed a check against 45 measured lines in semiconductors, with none in an oxide. It found no mode for one. Its harmonic values of the rest were 2.0% off on average and 9% at worst, and its changes between defects in one host were 8% off, with the right sign in 269 of the 270 that were over 3%. HSE06 was about 2% off, and PBEsol and RPBE 3 to 4% too low."], "members": [{"member": "-1", "note": "In r²SCAN it lies 29% above the host's phonon bands. The light atom with the largest share is O (58%), which is nearest to Ti at 1.79 Å and In at 2.13 Å.", "r²SCAN": 810.0, "HSE06": 833.0, "PBEsol": 786.0, "RPBE": 787.0}, {"member": "+1", "note": "In r²SCAN it lies 47% above the host's phonon bands. The light atom with the largest share is O (48%), which is nearest to O at 1.46 Å and Ti at 1.97 Å.", "r²SCAN": 924.0, "HSE06": 1010.0, "PBEsol": 918.0, "RPBE": 892.0}, {"member": "+2", "note": "In r²SCAN it lies 69% above the host's phonon bands. The light atom with the largest share is O (50%), which is nearest to O at 1.34 Å and Ti at 2.08 Å.", "r²SCAN": 1064.0, "HSE06": 1287.0, "PBEsol": 1017.0, "RPBE": 986.0}], "agreement": {"margin": 10.0, "all methods": {"on_each_member's_sign": {"agree": 3, "disagree": 0}, "on_each_pair's_order": {"agree": 3, "disagree": 0}}, "HSE06 against r²SCAN": {"on_each_member's_sign": {"agree": 3, "disagree": 0}, "on_each_pair's_order": {"agree": 3, "disagree": 0}, "mean_difference": 111.0, "mean_absolute_difference_as_percent_of_the_mean_size": 11.9, "mean_absolute_difference_in_changes_between_members_as_percent_of_their_mean_size": 78.7}, "PBEsol against r²SCAN": {"on_each_member's_sign": {"agree": 3, "disagree": 0}, "on_each_pair's_order": {"agree": 3, "disagree": 0}, "mean_difference": -25.7, "mean_absolute_difference_as_percent_of_the_mean_size": 2.8, "mean_absolute_difference_in_changes_between_members_as_percent_of_their_mean_size": 16.1}, "RPBE against r²SCAN": {"on_each_member's_sign": {"agree": 3, "disagree": 0}, "on_each_pair's_order": {"agree": 3, "disagree": 0}, "mean_difference": -44.3, "mean_absolute_difference_as_percent_of_the_mean_size": 4.8, "mean_absolute_difference_in_changes_between_members_as_percent_of_their_mean_size": 21.7}}}]}